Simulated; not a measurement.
{"formula": "LaZrGe", "space_group": "I4/mmm", "property": "Bader charges", "method": {"name": "r²SCAN, with Bader's analysis of the density", "program": "our DFT code", "known_error": "In our tests on over 100 crystals, our DFT code's and VASP's mean charges of an element differed by 0.01 e in the median, and by about 0.3 e at most, in perchlorates, where our DFT code's match a calculation with all the electrons."}, "notes": ["A Bader charge is not an oxidation state: in a salt it's usually smaller, and in an alloy it also counts how the atoms share the space.", "Our own script averages the atoms' charges, and gives any maximum of the density on a bond between two like atoms of a non-metal or metalloid to those atoms.", "Electrons between the atoms, as in an electride, count as an atom's unless the density has a maximum there.", "The remaining notes are on the crystal's structure and ground state.", "r²SCAN can give a metal moments that are too large, or that the real one lacks, and can choose the wrong order."], "structure": {"cell": {"a": 4.303, "c": 16.856}, "sites": [["La", "4e", 0, 0, 0.1773], ["Zr", "4c", 0, 0.5, 0], ["Ge", "4e", 0, 0, 0.3821]], "relaxed_in": "r²SCAN", "starting_structure": "a guess, made by putting other elements into a structure that a learned potential had relaxed, and scaling its cell"}, "values": {"mean_charges_e": {"La": 1.2, "Zr": 0.75, "Ge": -1.94}, "mean_basin_volumes_Å3": {"La": 26.8, "Zr": 20.0, "Ge": 31.2}}, "ground_state": {"method": "r²SCAN", "program": "our DFT code", "energy_above_hull_meV_per_atom": 38, "magnetic_order": "ferromagnetic"}, "run_times": {"this_property": ["Our DFT code, r²SCAN single point with Bader charges (6 atoms, 576 k-points, spin-polarised): 75 s on 4 vCPUs (Intel Xeon)."]}}